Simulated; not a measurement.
{"material": "Fd-3m La₂Hf₂O₇(110) on P4₂/mnm TiO₂(100)", "family": "junctions of semiconductors and insulators", "design": {"substrate": "TiO2", "film": "La2Hf2O7", "fit": 1}, "method": "One abrupt interface between two stoichiometric slabs in vacuum, at 0 K, with the film strained to the substrate. Indices are on the axes of each space group's standard setting. Each crystal was relaxed beforehand in r²SCAN+rVV10 in VASP. The learned potential PET-MAD ranked its faces and endings, and with D3 chose the arrangement, and but for magnetic metals and some other magnets set the film's thinning and inner displacements and each slab's far face, which DFT holds as they are. r²SCAN+rVV10 in our DFT code (PAW, 480 eV, dipole correction) relaxed up to 6 Å on each side of the interface, and the same atoms of each slab alone, for up to three pairs of endings. The values are those of the pair with the highest work of separation less the cost of its two cuts, which is the potential's less what the bare slabs gain in DFT. Band edges are those of the unstrained bulk crystals in HSE06, plus any spin–orbit shift from r²SCAN in VASP, lined up by the atoms' potentials in each slab's middle, and followed to the interface along any field there.", "check_against_measurements": {"summary": "The valence offsets were compared with published measurements on 103 pairs, whatever face was measured, and the conduction offsets on 40, many of them derived from measured gaps. They were 0.91 and 0.93 eV off (root mean square). Half of the valence offsets were within 0.38 eV, but 19 missed by over 1 eV, and the worst by 3.9 eV. Sorted afterwards, those with a face that is said to be made neutral by a partly filled plane, or with a warning of a field, did no better than predicting no change, and those with a gap of over 6 eV were about 1.2 eV off. The work and the dipole are unchecked. About a fifth of the library was added after this comparison: most of its magnets, ordered alloys and semimetals, every crystal of over 24 atoms, and those with Pr, Nd or a noble gas.", "properties": {"valence offset": {"bar": "missed, with a mean error in a change of 0.92 eV, against a bar of 0.35 and 1.76 for predicting no change", "least_change_taken_as_resolved": "0.95 eV"}, "conduction offset": {"bar": "missed, with a mean error in a change of 0.70 eV, against a bar of 0.35 and 1.42 for predicting no change", "least_change_taken_as_resolved": "0.95 eV"}}}, "known_limit": "Our DFT code often warns that a k-mesh, which is shifted off Γ, lacks the crystal's symmetry. For 107 bulk crystals with that warning, the HSE06 gaps were within 0.1 eV of VASP's. Its effect on the slabs is untested.", "warnings": ["Nothing tests how far the two crystals would react in time, or whether this interface could be grown. Other faces, endings or oxygen contents can give very different values."], "caution": "Some of these results are doubtful; see the notes after them.", "substrate": {"formula": "TiO2", "space_group": "P4_2/mnm", "lattice_lengths_A": [4.587, 4.587, 2.957], "face": "(100)", "cells_in_the_ending": 1, "outer_planes_before_relaxing": "O, Ti at 0.9 Å, O at 1.8 Å, O at 2.3 Å", "on_the_relaxed_bare_face": "each element's outermost atom lies at a depth of 0.0 Å for O and 1.0 Å for Ti", "hse06_gap_eV": 3.37, "r2scan_rvv10_gap_without_spin_orbit_coupling_eV": 2.21, "spin_orbit_coupling_included": false, "bare_ionisation_energy_eV": 8.38, "bare_electron_affinity_eV": 5.0}, "film": {"formula": "La2Hf2O7", "space_group": "Fd-3m", "lattice_lengths_A": [10.736, 10.736, 10.736], "face": "(110)", "cells_in_the_ending": 1, "outer_planes_before_relaxing": "O₂, LaHf at 0.3 Å, O₂ at 0.7 Å, La₂Hf₂O₆ at 2.2 Å (the cut goes through a plane of O₄, and leaves it partly filled, with O₂)", "on_the_relaxed_bare_face": "each element's outermost atom lies at a depth of 0.0 Å for O, 0.2 Å for La and 0.4 Å for Hf", "note": "The lattice lengths are the unstrained crystal's, and the bare levels the strained film's.", "hse06_gap_eV": 5.9, "r2scan_rvv10_gap_without_spin_orbit_coupling_eV": 4.76, "spin_orbit_coupling_included": true, "bare_ionisation_energy_eV": 6.65, "bare_electron_affinity_eV": 0.75}, "fit": "1 cell of La₂Hf₂O₇(110) on 6 of TiO₂(100), with [1-10] along [01-2], in 81.4 Å² and 254 atoms; the film is strained by +4.7% and −4.6% in the plane and +0.2% along its normal", "values": {"valence_offset_eV": -0.08, "conduction_offset_eV": 2.45, "work_of_separation_J_per_m2": 0.98, "shortest_distance_across_A": 1.8, "interface_dipole_eV": -1.8, "alignment": "between types I and II, as the two valence edges are nearly level"}, "standard_errors": {}, "definitions": {"valence_offset_eV": "The film's valence edge less the substrate's.", "conduction_offset_eV": "The film's conduction edge less the substrate's.", "work_of_separation_J_per_m2": "The energy to part the interface into two relaxed slabs, with the film still strained.", "shortest_distance_across_A": "The shortest distance between an atom of the substrate and one of the film.", "interface_dipole_eV": "How far joining raises the film's levels against the substrate's, from where a common vacuum level puts them."}, "search": ["the learned potential PET-MAD, with D3's dispersion, relaxed 32 placings, and has a work of separation of 1.08 J/m² for this one", "TiO₂ ends, before relaxing and in one cell of its face, in O, Ti at 0.9 Å, O at 1.8 Å, O at 2.3 Å", "La₂Hf₂O₇ ends, before relaxing and in one cell of its face, in O₂, LaHf at 0.3 Å, O₂ at 0.7 Å, La₂Hf₂O₆ at 2.2 Å (the cut goes through a plane of O₄, and leaves it partly filled, with O₂)"], "other_endings": [], "bonding": "shortest distance across 1.80 Å (O–Ti, the film's atom first); contacts within 1.17 times their covalent radii and 0.7 Å of both atoms' shortest: O–Ti 2.5 per nm² at 1.80–1.87 Å, Hf–O 1.2 per nm² at 2.05 Å, La–O 3.7 per nm² at 2.52–2.87 Å", "structure": {"cell_A": [[5.915, 4.587, 0.0], [-5.915, 9.175, 0.0], [0.0, 0.0, 51.84]], "symbols": "O Ti O O Ti O O Ti O O Ti O O Ti O O Ti O O Ti O O Ti O O Ti O O Ti O O Ti O O Ti O O Ti O O Ti O O Ti O O Ti O O Ti O O Ti O O Ti O O Ti O O Ti O O Ti O O Ti O O Ti O O Ti O O Ti O O Ti O O Ti O O Ti O O Ti O O Ti O O Ti O O Ti O O Ti O O Ti O O Ti O O Ti O O Ti O O Ti O O Ti O O Ti O O Ti O O Ti O O Ti O O Ti O O Ti O O Ti O O Ti O O O La Hf O O La La Hf Hf O O O O O O O O O O La La Hf Hf O O O O La La Hf Hf O O O O O O O O O O La La Hf Hf O O O O La La Hf Hf O O O O O O O O O O La La Hf Hf O O O O La La Hf Hf O O O O O O O O O O La La Hf Hf O O O O La La Hf Hf O O O O O O O O La Hf O O", "substrate_atoms": 144, "positions_from_the_learned_potential_A": [[-2.96, 6.3, 6.56], [-1.48, 6.8, 7.54], [-2.95, 8.0, 8.32], [-1.48, 5.59, 8.91], [2.95, 9.14, 9.78], [-1.48, 8.33, 10.67], [-2.96, 6.04, 11.19], [-1.48, 6.88, 12.09], [-2.96, 7.78, 12.99], [-1.48, 5.49, 13.49], [2.96, 9.18, 14.39], [-1.48, 8.28, 15.28], [-2.96, 5.98, 15.78], [-1.48, 6.88, 16.68], [-2.96, 7.78, 17.58], [-1.48, 5.49, 18.08], [2.96, 9.18, 18.97], [-1.48, 8.27, 19.86], [-2.97, 5.97, 20.43], [-1.43, 6.75, 21.22], [-2.96, 7.9, 22.05], [-1.45, 5.7, 22.84], [-2.79, 4.74, 23.84], [-1.5, 8.49, 24.3], [-2.96, 10.89, 6.56], [-1.48, 11.39, 7.54], [2.96, 3.41, 8.32], [-1.48, 10.18, 8.91], [-2.97, 9.14, 9.78], [4.44, 3.74, 10.67], [-2.96, 10.62, 11.19], [-1.48, 11.47, 12.09], [2.96, 3.19, 12.99], [-1.48, 10.07, 13.49], [-2.96, 9.18, 14.39], [4.44, 3.69, 15.28], [-2.96, 10.57, 15.78], [-1.48, 11.47, 16.68], [2.96, 3.19, 17.58], [-1.48, 10.07, 18.08], [-2.96, 9.18, 18.97], [4.43, 3.71, 19.86], [-2.96, 10.58, 20.41], [-1.56, 11.46, 21.2], [2.96, 3.3, 22.17], [-1.47, 10.32, 22.76], [-3.01, 9.14, 23.31], [4.55, 3.86, 24.47], [-0.0, 1.71, 6.56], [1.48, 2.21, 7.54], [0.0, 3.41, 8.32], [-4.44, 10.18, 8.91], [-0.01, 13.73, 9.78], [1.48, 3.74, 10.67], [0.0, 1.45, 11.19], [1.48, 2.29, 12.09], [-0.0, 3.19, 12.99], [-4.44, 10.07, 13.49], [0.0, 0.0, 14.39], [1.48, 3.69, 15.28], [-0.0, 1.4, 15.78], [1.48, 2.29, 16.68], [-0.0, 3.19, 17.58], [-4.44, 10.07, 18.08], [0.0, 0.0, 18.97], [1.49, 3.72, 19.87], [-0.02, 1.43, 20.45], [1.35, 2.37, 21.28], [0.03, 3.32, 22.17], [-4.42, 10.33, 22.78], [5.88, 4.56, 23.38], [1.62, 4.07, 24.71], [-0.0, 6.3, 6.56], [1.48, 6.8, 7.54], [0.0, 8.0, 8.32], [1.48, 5.59, 8.91], [-0.01, 4.55, 9.78], [1.48, 8.33, 10.67], [0.0, 6.04, 11.19], [1.48, 6.88, 12.09], [-0.0, 7.78, 12.99], [1.48, 5.49, 13.49], [-0.0, 4.59, 14.39], [1.48, 8.28, 15.28], [0.0, 5.98, 15.78], [1.48, 6.88, 16.68], [-0.0, 7.78, 17.58], [1.48, 5.49, 18.08], [-0.0, 4.59, 18.97], [1.48, 8.3, 19.88], [0.03, 5.96, 20.43], [1.62, 6.86, 21.31], [0.01, 7.85, 22.06], [1.52, 5.73, 22.88], [0.15, 5.03, 24.12], [1.32, 8.76, 24.56], [-0.0, 10.89, 6.56], [1.48, 11.39, 7.54], [0.0, 12.59, 8.32], [1.48, 10.18, 8.91], [-0.01, 9.14, 9.78], [-4.44, 8.33, 10.67], [0.0, 10.62, 11.19], [1.48, 11.47, 12.09], [0.0, 12.37, 12.99], [1.48, 10.07, 13.49], [-0.0, 9.18, 14.39], [-4.44, 8.28, 15.28], [-0.0, 10.57, 15.78], [1.48, 11.47, 16.68], [0.0, 12.37, 17.58], [1.48, 10.07, 18.08], [-0.0, 9.18, 18.97], [-4.44, 8.3, 19.86], [-0.02, 10.57, 20.42], [1.45, 11.44, 21.22], [-0.02, 12.52, 22.06], [1.41, 10.42, 22.81], [0.03, 9.11, 23.27], [-4.44, 8.5, 24.38], [2.96, 6.3, 6.56], [4.43, 6.8, 7.54], [2.96, 8.0, 8.32], [4.44, 5.59, 8.91], [2.95, 4.55, 9.78], [-1.48, 3.74, 10.67], [2.96, 6.04, 11.19], [4.44, 6.88, 12.09], [2.96, 7.78, 12.99], [4.44, 5.49, 13.49], [2.96, 4.59, 14.39], [-1.48, 3.69, 15.28], [2.96, 5.98, 15.78], [4.44, 6.88, 16.68], [2.96, 7.78, 17.58], [4.44, 5.49, 18.08], [2.96, 4.59, 18.97], [-1.48, 3.73, 19.89], [2.98, 6.01, 20.45], [-1.45, 2.5, 21.46], [2.94, 7.94, 22.22], [4.41, 5.72, 22.85], [3.0, 4.47, 23.55], [-1.38, 3.84, 24.64], [0.5, 7.57, 45.28], [-2.17, 5.49, 45.28], [1.18, 9.95, 45.05], [-1.5, 7.41, 44.89], [-3.5, 7.87, 44.74], [-1.16, 9.53, 44.54], [-1.56, 4.09, 43.45], [1.43, 6.46, 43.2], [-4.48, 8.65, 43.15], [-1.66, 10.83, 43.06], [1.97, 8.95, 43.21], [0.63, 4.31, 43.15], [-3.63, 10.53, 43.26], [0.05, 11.79, 43.59], [-1.13, 6.8, 43.09], [3.78, 6.3, 43.17], [-3.62, 7.69, 41.67], [0.38, 0.47, 41.66], [3.81, 3.21, 41.69], [-1.13, 9.65, 41.56], [1.32, 3.0, 41.42], [1.43, 9.71, 41.15], [-1.6, 7.5, 41.21], [4.3, 5.35, 41.38], [0.39, 7.41, 40.94], [2.32, 5.52, 40.94], [-1.15, 2.74, 40.85], [-2.07, 5.55, 40.83], [-1.6, 11.02, 39.37], [-4.56, 8.73, 39.37], [1.36, 6.43, 39.37], [-1.6, 4.13, 39.37], [2.04, 1.82, 39.37], [0.67, 11.04, 39.37], [2.31, 8.32, 39.37], [0.39, 4.55, 39.38], [4.76, 4.55, 39.37], [-2.05, 8.31, 39.37], [2.32, 5.49, 37.8], [0.39, 7.37, 37.8], [-2.05, 5.5, 37.82], [-1.16, 2.77, 37.82], [1.35, 9.87, 37.47], [1.35, 2.99, 37.47], [4.31, 5.28, 37.47], [-1.61, 7.58, 37.47], [0.39, 0.49, 37.14], [-3.6, 7.78, 37.15], [-1.16, 9.65, 37.12], [3.87, 3.21, 37.12], [-1.6, 4.14, 35.57], [1.35, 6.43, 35.57], [-4.56, 8.72, 35.57], [-1.6, 11.02, 35.57], [2.04, 8.7, 35.57], [0.67, 4.16, 35.57], [-3.6, 10.61, 35.57], [0.39, 11.43, 35.57], [-1.16, 6.85, 35.57], [3.86, 6.02, 35.57], [-3.6, 7.78, 34.0], [0.39, 0.49, 34.0], [3.86, 3.21, 34.02], [-1.16, 9.65, 34.02], [1.35, 2.99, 33.67], [1.35, 9.87, 33.67], [-1.6, 7.58, 33.67], [4.31, 5.29, 33.67], [0.39, 7.37, 33.34], [2.32, 5.49, 33.34], [-1.16, 2.77, 33.32], [-2.05, 5.51, 33.32], [-1.59, 11.22, 31.71], [-4.55, 8.75, 31.81], [1.36, 6.41, 31.77], [-1.58, 4.11, 31.78], [2.04, 1.85, 31.77], [0.7, 11.02, 31.75], [2.31, 8.3, 31.77], [0.4, 4.55, 31.79], [4.73, 4.55, 31.76], [-2.07, 8.28, 31.76], [2.28, 5.49, 30.15], [0.39, 7.38, 30.2], [-2.05, 5.6, 30.38], [-1.2, 2.68, 30.38], [1.53, 9.65, 29.86], [1.22, 3.04, 29.75], [4.26, 5.36, 29.74], [-1.6, 7.5, 29.91], [0.39, 0.6, 29.64], [-3.68, 7.72, 29.56], [-1.09, 9.72, 29.59], [3.81, 3.22, 29.52], [-1.62, 3.82, 27.11], [1.35, 6.35, 27.97], [-4.52, 8.81, 28.17], [-1.64, 10.89, 28.11], [2.15, 8.67, 27.91], [0.37, 4.25, 28.06], [-3.61, 10.61, 27.93], [-0.1, 12.17, 27.53], [-1.06, 6.94, 27.97], [3.8, 6.17, 27.92], [-3.42, 7.91, 26.77], [-0.94, 9.6, 26.68], [0.92, 11.07, 25.66], [-1.55, 7.62, 26.15], [-0.04, 6.18, 25.5], [-2.75, 5.96, 25.26]], "relaxed_positions_A": [[-2.96, 6.3, 6.56], [-1.48, 6.8, 7.54], [-2.95, 8.0, 8.32], [-1.48, 5.59, 8.91], [2.95, 9.14, 9.78], [-1.48, 8.33, 10.67], [-2.96, 6.04, 11.19], [-1.48, 6.88, 12.09], [-2.96, 7.78, 12.99], [-1.48, 5.49, 13.49], [2.96, 9.18, 14.39], [-1.48, 8.28, 15.28], [-2.96, 5.98, 15.78], [-1.48, 6.88, 16.68], [-2.96, 7.78, 17.58], [-1.48, 5.49, 18.08], [2.96, 9.18, 18.97], [-1.47, 8.27, 19.85], [-2.96, 5.98, 20.41], [-1.43, 6.75, 21.24], [-2.96, 7.89, 22.05], [-1.44, 5.71, 22.83], [-2.81, 4.76, 23.84], [-1.49, 8.53, 24.32], [-2.96, 10.89, 6.56], [-1.48, 11.39, 7.54], [2.96, 3.41, 8.32], [-1.48, 10.18, 8.91], [-2.97, 9.14, 9.78], [4.44, 3.74, 10.67], [-2.96, 10.62, 11.19], [-1.48, 11.47, 12.09], [2.96, 3.19, 12.99], [-1.48, 10.07, 13.49], [-2.96, 9.18, 14.39], [4.44, 3.69, 15.28], [-2.96, 10.57, 15.78], [-1.48, 11.47, 16.68], [2.96, 3.19, 17.58], [-1.48, 10.07, 18.08], [-2.96, 9.18, 18.97], [4.43, 3.7, 19.85], [-2.97, 10.57, 20.39], [-1.56, 11.46, 21.21], [2.95, 3.3, 22.16], [-1.47, 10.3, 22.72], [-3.03, 9.12, 23.34], [4.49, 3.88, 24.49], [-0.0, 1.71, 6.56], [1.48, 2.21, 7.54], [0.0, 3.41, 8.32], [-4.44, 10.18, 8.91], [-0.01, 13.73, 9.78], [1.48, 3.74, 10.67], [0.0, 1.45, 11.19], [1.48, 2.29, 12.09], [0.0, 3.19, 12.99], [-4.44, 10.07, 13.49], [0.0, 0.0, 14.39], [1.48, 3.69, 15.28], [0.0, 1.4, 15.78], [1.48, 2.29, 16.68], [0.0, 3.19, 17.58], [-4.44, 10.07, 18.08], [0.0, 0.0, 18.97], [1.49, 3.7, 19.85], [-0.02, 1.41, 20.42], [1.34, 2.35, 21.29], [0.03, 3.31, 22.14], [-4.44, 10.28, 22.77], [5.88, 4.49, 23.45], [1.59, 4.09, 24.7], [-0.0, 6.3, 6.56], [1.48, 6.8, 7.54], [0.0, 8.0, 8.32], [1.48, 5.59, 8.91], [-0.01, 4.55, 9.78], [1.48, 8.33, 10.67], [0.0, 6.04, 11.19], [1.48, 6.88, 12.09], [0.0, 7.78, 12.99], [1.48, 5.49, 13.49], [0.0, 4.59, 14.39], [1.48, 8.28, 15.28], [0.0, 5.98, 15.78], [1.48, 6.88, 16.68], [0.0, 7.78, 17.58], [1.48, 5.49, 18.08], [0.0, 4.59, 18.97], [1.48, 8.3, 19.87], [0.04, 5.96, 20.42], [1.62, 6.86, 21.32], [0.01, 7.86, 22.06], [1.51, 5.74, 22.87], [0.13, 5.08, 24.16], [1.35, 8.74, 24.55], [-0.0, 10.89, 6.56], [1.48, 11.39, 7.54], [0.0, 12.59, 8.32], [1.48, 10.18, 8.91], [-0.01, 9.14, 9.78], [-4.44, 8.33, 10.67], [0.0, 10.62, 11.19], [1.48, 11.47, 12.09], [0.0, 12.37, 12.99], [1.48, 10.07, 13.49], [0.0, 9.18, 14.39], [-4.44, 8.28, 15.28], [0.0, 10.57, 15.78], [1.48, 11.47, 16.68], [0.0, 12.37, 17.58], [1.48, 10.07, 18.08], [0.0, 9.18, 18.97], [-4.44, 8.28, 19.84], [-0.02, 10.58, 20.39], [1.45, 11.45, 21.22], [-0.02, 12.49, 22.07], [1.45, 10.35, 22.74], [0.03, 9.14, 23.26], [-4.44, 8.43, 24.38], [2.96, 6.3, 6.56], [4.43, 6.8, 7.54], [2.96, 8.0, 8.32], [4.44, 5.59, 8.91], [2.95, 4.55, 9.78], [-1.48, 3.74, 10.67], [2.96, 6.04, 11.19], [4.44, 6.88, 12.09], [2.96, 7.78, 12.99], [4.44, 5.49, 13.49], [2.96, 4.59, 14.39], [-1.48, 3.69, 15.28], [2.96, 5.98, 15.78], [4.44, 6.88, 16.68], [2.96, 7.78, 17.58], [4.44, 5.49, 18.08], [2.96, 4.59, 18.97], [-1.48, 3.73, 19.87], [2.97, 5.99, 20.44], [-1.45, 2.45, 21.46], [2.95, 7.93, 22.21], [4.42, 5.69, 22.83], [2.97, 4.48, 23.54], [-1.38, 3.89, 24.65], [0.39, 7.7, 45.3], [-2.28, 5.63, 45.3], [1.07, 10.09, 45.07], [-1.61, 7.55, 44.92], [-3.61, 8.01, 44.76], [-1.27, 9.66, 44.57], [-1.67, 4.23, 43.47], [1.32, 6.6, 43.22], [-4.59, 8.79, 43.18], [-1.77, 10.96, 43.08], [1.86, 9.09, 43.24], [0.52, 4.45, 43.17], [-3.74, 10.67, 43.28], [-0.06, 11.93, 43.61], [-1.24, 6.94, 43.11], [3.67, 6.43, 43.2], [-3.73, 7.83, 41.69], [0.27, 0.61, 41.68], [3.7, 3.34, 41.72], [-1.24, 9.79, 41.58], [1.21, 3.14, 41.44], [1.32, 9.85, 41.18], [-1.71, 7.64, 41.23], [4.19, 5.49, 41.4], [0.28, 7.55, 40.96], [2.21, 5.65, 40.96], [-1.26, 2.88, 40.87], [-2.18, 5.69, 40.85], [-1.71, 11.16, 39.4], [-4.67, 8.86, 39.4], [1.25, 6.57, 39.4], [-1.71, 4.27, 39.4], [1.93, 1.96, 39.4], [0.56, 11.18, 39.4], [2.2, 8.45, 39.4], [0.28, 4.68, 39.4], [4.65, 4.69, 39.4], [-2.16, 8.45, 39.4], [2.21, 5.62, 37.82], [0.28, 7.51, 37.83], [-2.16, 5.64, 37.85], [-1.27, 2.91, 37.84], [1.24, 10.01, 37.5], [1.24, 3.13, 37.49], [4.2, 5.42, 37.49], [-1.72, 7.72, 37.5], [0.28, 0.63, 37.17], [-3.71, 7.92, 37.17], [-1.27, 9.79, 37.14], [3.76, 3.35, 37.14], [-1.71, 4.28, 35.59], [1.24, 6.57, 35.59], [-4.67, 8.86, 35.59], [-1.71, 11.15, 35.59], [1.93, 8.84, 35.59], [0.56, 4.3, 35.59], [-3.71, 10.75, 35.59], [0.28, 11.56, 35.6], [-1.27, 6.99, 35.59], [3.75, 6.15, 35.59], [-3.71, 7.92, 34.02], [0.28, 0.63, 34.02], [3.75, 3.35, 34.04], [-1.27, 9.79, 34.04], [1.24, 3.13, 33.69], [1.24, 10.01, 33.69], [-1.71, 7.71, 33.69], [4.2, 5.42, 33.69], [0.28, 7.51, 33.36], [2.21, 5.62, 33.36], [-1.27, 2.9, 33.34], [-2.16, 5.64, 33.34], [-1.7, 11.31, 31.76], [-4.67, 8.89, 31.84], [1.25, 6.54, 31.8], [-1.68, 4.25, 31.81], [1.92, 1.98, 31.77], [0.6, 11.15, 31.75], [2.21, 8.43, 31.78], [0.29, 4.69, 31.8], [4.61, 4.69, 31.76], [-2.17, 8.4, 31.77], [2.17, 5.63, 30.17], [0.3, 7.53, 30.19], [-2.16, 5.73, 30.4], [-1.28, 2.81, 30.41], [1.41, 9.81, 29.93], [1.12, 3.16, 29.78], [4.16, 5.51, 29.78], [-1.71, 7.63, 29.93], [0.28, 0.71, 29.61], [-3.77, 7.86, 29.57], [-1.22, 9.84, 29.62], [3.68, 3.35, 29.51], [-1.69, 4.08, 27.15], [1.26, 6.5, 28.01], [-4.64, 8.9, 28.16], [-1.78, 11.01, 28.15], [1.95, 9.13, 27.74], [0.33, 4.41, 28.05], [-3.72, 10.7, 27.9], [-0.18, 12.19, 27.58], [-1.18, 6.96, 27.98], [3.67, 6.43, 27.96], [-3.5, 7.95, 26.81], [-1.07, 9.62, 26.76], [0.99, 10.74, 26.05], [-1.65, 7.68, 26.19], [-0.06, 6.23, 25.54], [-2.72, 5.98, 25.26]], "largest_force_eV_per_A": 0.042}, "notes_on_the_results": {"warnings": ["La₂Hf₂O₇'s bare levels, and so the dipole, are those of its partly filled plane, and may be far from a real surface's. So may the line-up, where the crystals hardly bond.", "The joined cell has rearranged, moving an atom of O in La₂Hf₂O₇ by 1.3 Å, and another search could end elsewhere."]}, "run_times": ["structure search with the learned potential PET-MAD and D3 (254 atoms): 791 s on 16 vCPUs (AMD EPYC).", "r²SCAN+rVV10 potentials and edges of a bulk crystal in our DFT code, 2 runs (6 to 22 atoms): 4 to 9 s each on 16 vCPUs (AMD EPYC).", "HSE06 band edges of a bulk crystal in our DFT code (6 atoms): 6 s on 16 vCPUs (AMD EPYC).", "HSE06 band edges of a bulk crystal in our DFT code (22 atoms): 20 s on 60 vCPUs (AMD EPYC).", "r²SCAN+rVV10 relaxation of a slab in our DFT code, 4 runs (110 to 254 atoms): 84 to 2,187 s each on 16 vCPUs (AMD EPYC).", "r²SCAN+rVV10 single point of a slab in our DFT code, 3 runs (110 to 254 atoms): 97 to 508 s each on 16 vCPUs (AMD EPYC, Intel Xeon)."]}